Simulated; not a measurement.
{"formula": "K2Cu2TiTe4", "space_group": "C222", "property": "effective masses", "method": {"name": "r²SCAN+rVV10 without spin–orbit coupling or phonons, as the bare bands' conductivity masses, averaged over each edge's carriers at 300 K", "program": "The DFT code and BoltzTraP2 26.3.1", "known_error": "In our tests against HSE06 with spin–orbit coupling, r²SCAN's mean masses were 8% off for the electrons of 12 semiconductors and 13% off for the holes of nine, which were mostly too light."}, "notes": ["A carrier's mass is the harmonic mean over directions.", "The distance to the next band is the least at one k-point, among the states within 0.1 eV of the edge.", "Coordinates of k are in the reciprocal axes of the conventional cell.", "The remaining notes are on the crystal's structure and ground state.", "r²SCAN+rVV10 puts Cu's and Ag's filled d levels too high, so such a compound's gap is typically 0.6 to 1.1 eV too narrow, and can close."], "values": {"electron_mass_mₑ": 0.91, "electron_masses_by_direction_mₑ": {"along a": 0.62, "along c": 0.86, "along b": 1.9}, "electron_density_of_states_mass_mₑ": 0.91, "effective_density_of_conduction_states_at_300_K_per_cm3": 2.2e+19, "conduction_bottom_at": "zone-boundary point k = (0, 1, 0)", "distance_to_the_next_conduction_band_eV": 0.33, "hole_mass_mₑ": 0.66, "hole_masses_by_direction_mₑ": {"along b": 0.41, "along c": 0.94, "along a": 0.97}, "hole_density_of_states_mass_mₑ": 0.69, "effective_density_of_valence_states_at_300_K_per_cm3": 1.4e+19, "valence_top_at": "zone-boundary point k = (0, 0, 0.5)", "distance_to_the_next_valence_band_eV": 0.64}, "structure": {"cell": {"a": 6.034, "b": 14.208, "c": 6.029}, "sites": [["K", "4k", 0.25, 0.25, 0.2474], ["Cu", "2a", 0, 0, 0], ["Cu", "2c", 0.5, 0, 0.5], ["Ti", "2b", 0, 0.5, 0], ["Te", "8l", 0.2516, 0.395, 0.7485]], "relaxed_in": "r²SCAN+rVV10", "starting_structure": "a guess, made by putting other elements into another crystal's structure, and relaxing or resizing it with learned potentials"}, "ground_state": {"method": "r²SCAN+rVV10", "program": "dft", "energy_above_hull_meV_per_atom": 0, "magnetic_order": "none"}, "run_times": {"this_property": ["r²SCAN+rVV10 single point with band energies, 2 runs (9 atoms, 36 k-points): 35 s (bands at 42 k-points) and 55 s (bands at 57 k-points) on 4 vCPUs (Intel Xeon).", "r²SCAN+rVV10 single point with band energies, 4 runs (9 atoms, 36 k-points): from 19 s (bands at 213 k-points) to 26 s (bands at 320 k-points) on 16 vCPUs (Intel Xeon), summing to 90 s.", "BoltzTraP2, band interpolation and Boltzmann transport (9 atoms, 4 bands, 473 irreducible k-points): 15 s on 4 vCPUs (AMD EPYC).", "Together these used 31 vCPU-minutes."]}}